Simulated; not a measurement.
{"formula": "RbLa(SO4)2", "space_group": "P2/c", "property": "effective masses", "method": {"name": "r²SCAN without spin–orbit coupling or phonons, as the bare bands' conductivity masses, averaged over each edge's carriers at 300 K", "program": "The DFT code and BoltzTraP2 26.3.1"}, "notes": ["A carrier's mass is the harmonic mean over directions.", "The distance to the next band is the least at one k-point, among the states within 0.1 eV of the edge.", "Values are capped at 50 mₑ. A heavier mass is only rough, and the interpolation's noise can make it far too light.", "Coordinates of k are in the reciprocal axes of the conventional cell.", "The remaining notes are on the crystal's structure and ground state.", "The gap in r²SCAN is typically 20 to 30% too narrow, by our tests."], "caution": "Some of these results are doubtful; see the notes after them.", "values": {"electron_mass_mₑ": "over 50", "electron_masses_by_direction_mₑ": {"along c": "over 50", "along b": "over 50", "normal to the bc plane": "over 50"}, "electron_density_of_states_mass_mₑ": 49, "effective_density_of_conduction_states_at_300_K_per_cm3": 8.5e+21, "conduction_bottom_at": "near k = (0.33, 0.5, 0.33)", "distance_to_the_next_conduction_band_eV": 0.0, "hole_mass_mₑ": 19, "hole_masses_by_direction_mₑ": {"along b": 13, "along c": 14, "normal to the bc plane": "over 50"}, "hole_density_of_states_mass_mₑ": 17, "effective_density_of_valence_states_at_300_K_per_cm3": 1.8e+21, "valence_top_at": "Γ", "distance_to_the_next_valence_band_eV": 0.0}, "structure": {"cell": {"a": 8.917, "b": 5.368, "c": 8.029, "beta": 94.78}, "sites": [["Rb", "2e", 0, 0.2012, 0.25], ["La", "2f", 0.5, 0.1258, 0.25], ["S", "4g", 0.2738, 0.3039, 0.8431], ["O", "4g", 0.1364, 0.294, 0.9265], ["O", "4g", 0.2679, 0.1395, 0.6938], ["O", "4g", 0.3092, 0.4371, 0.2955], ["O", "4g", 0.4083, 0.2066, 0.9526]], "relaxed_in": "r²SCAN", "starting_structure": "a guess, made by putting other elements into another crystal's structure, and relaxing or resizing it with learned potentials"}, "ground_state": {"method": "r²SCAN", "program": "dft", "energy_above_hull_meV_per_atom": 19, "magnetic_order": "none"}, "notes_on_the_results": {"notes": ["Electrons, whose edge lies at a point near k = (0.33, 0.5, 0.33): 75 mₑ along c, 110 along b and 5300 normal to the bc plane, with a harmonic mean of 130. Their density-of-states mass, with all bands and valleys, is 48.7 mₑ. At the edge's own wavevector, the next band lies 0.01 eV higher. Among the states within 0.1 eV of the edge, that vertical distance falls to zero.", "Holes, whose edge lies at Γ: 13.4 mₑ along b, 13.6 along c and 92 normal to the bc plane, with a harmonic mean of 18.8. Their density-of-states mass, with all bands and valleys, is 17.2 mₑ. At the edge's own wavevector, the next band lies 0.03 eV lower. Among the states within 0.1 eV of the edge, that vertical distance falls to zero.", "HSE06 puts the conduction bottom at zone-boundary point k = (0, 0, 0.5), so the electrons' masses may differ from these.", "The remaining notes are on the crystal's structure and ground state.", "The crystal lies 19 meV per atom above another structure of this formula, one built by analogy with a form of RbEuS₂O₈, in space group C2/c."], "on_the_method": {"known_error": "We have no test on bands as narrow as its electrons' and holes', whose masses depend strongly on the functional, and whose real carriers often hop as small polarons."}}, "run_times": {"this_property": ["r²SCAN single point with band energies, 5 runs (24 atoms, 24 k-points): from 6 s (bands at 21 k-points) to 67 s (bands at 320 k-points) on 16 vCPUs, summing to 2.8 min.", "r²SCAN single point with band energies (24 atoms, 24 k-points, bands at 1 k-point): 17 s on 4 vCPUs (Intel Xeon).", "BoltzTraP2, band interpolation and Boltzmann transport (24 atoms, 24 bands, 255 irreducible k-points): 8 s on 4 vCPUs (AMD EPYC).", "Together these used 47 vCPU-minutes."]}}